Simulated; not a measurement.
{"series": "Competing phases: Ruddlesden–Popper A₃Ti₂O₇, stress-free", "what_changes": "A", "about": "These values are gathered from the members' own records, and the series may have further members that aren't given here. A pair of members is compared in the methods that have both. The methods disagree on it if two put it in opposite orders, each by more than any stated margin, and it's otherwise too close to tell if one is within that margin. Signs are counted likewise. A percentage is null where the mean size is within the margin. Agreement between methods doesn't show that they're right.", "quantities": [{"quantity": "its energy over the compounds into which it could split, in meV per formula unit", "methods_and_checks": ["DFT in VASP at 0 K, in small ordered cells, from structures that the learned potential PET-MAD proposed. Each functional has its own relaxations, but for HSE06, which is on the r²SCAN+rVV10 structures. For such cells it has no check against measurements."], "members": [{"member": "Ba", "r²SCAN+rVV10": -377.2, "PBEsol": -391.0, "LDA": -409.4, "HSE06": -403.3}, {"member": "Ca", "r²SCAN+rVV10": 139.4, "PBEsol": 87.0, "LDA": 148.8, "HSE06": 52.3}, {"member": "Sr", "r²SCAN+rVV10": -234.1, "PBEsol": -241.8, "LDA": -231.1, "HSE06": -256.5}], "agreement": {"margin": 1.5, "all methods": {"on_each_member's_sign": {"agree": 3, "disagree": 0}, "on_each_pair's_order": {"agree": 3, "disagree": 0}}, "PBEsol against r²SCAN+rVV10": {"on_each_member's_sign": {"agree": 3, "disagree": 0}, "on_each_pair's_order": {"agree": 3, "disagree": 0}, "mean_difference": -24.6, "mean_absolute_difference_as_percent_of_the_mean_size": 9.8, "mean_absolute_difference_in_changes_between_members_as_percent_of_their_mean_size": 8.7}, "LDA against r²SCAN+rVV10": {"on_each_member's_sign": {"agree": 3, "disagree": 0}, "on_each_pair's_order": {"agree": 3, "disagree": 0}, "mean_difference": -6.6, "mean_absolute_difference_as_percent_of_the_mean_size": 5.9, "mean_absolute_difference_in_changes_between_members_as_percent_of_their_mean_size": 8.1}, "HSE06 against r²SCAN+rVV10": {"on_each_member's_sign": {"agree": 3, "disagree": 0}, "on_each_pair's_order": {"agree": 3, "disagree": 0}, "mean_difference": -45.2, "mean_absolute_difference_as_percent_of_the_mean_size": 18.1, "mean_absolute_difference_in_changes_between_members_as_percent_of_their_mean_size": 12.5}}}]}